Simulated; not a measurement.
{"series": "Pairs of Li on a site of Ga with a defect on a site of Ga in β-Ga2O3, at the charge 0", "what_changes": "the partner", "about": "These values are gathered from the members' own records, and the series may have further members that aren't given here. A pair of members is compared in the methods that have both. The methods disagree on it if two put it in opposite orders, each by more than any stated margin, and it's otherwise too close to tell if one is within that margin. Signs are counted likewise. A percentage is null where the mean size is within the margin. Agreement between methods doesn't show that they're right.", "quantities": [{"quantity": "the relaxation volume, in Å³", "methods_and_checks": ["Plane-wave PAW DFT, from supercells' stresses, with each method on its own lattice. Against measurements, and as a share of their mean size, HSE06 missed the volumes of 12 dopants in Si, Ge, GaAs and diamond by 20% on average, the pressure shifts of 16 levels in Si, Ge, GaAs and InP by 19%, and the traceless dipoles of 6 defects in Si and diamond by 26%, with every clear sign right. Most of those levels' shifts are largely the band's own. No other host was checked, and so no oxide or nitride."], "members": [{"member": "Be on a site of Ga", "HSE06": -1.0, "DD-r²SCAN": -0.9, "r²SCAN": -1.2}, {"member": "Ca on a site of Ga", "HSE06": 14.4, "DD-r²SCAN": 13.2, "r²SCAN": 13.1}, {"member": "Fe on a site of Ga", "HSE06": -0.2, "DD-r²SCAN": 0.0, "r²SCAN": -0.6}, {"member": "Hf on a site of Ga", "HSE06": 10.7, "DD-r²SCAN": 10.7, "HSEsol": 10.1}, {"member": "Li on a site of Ga", "HSE06": 7.6, "DD-r²SCAN": 7.1, "r²SCAN": 7.6}, {"member": "Si on a site of Ga", "HSE06": -2.7, "DD-r²SCAN": -2.7, "r²SCAN": -3.5}, {"member": "Sn on a site of Ga", "HSE06": 8.7, "DD-r²SCAN": 8.5, "HSEsol": 8.1}, {"member": "Ti on a site of Ga", "HSE06": 2.9, "DD-r²SCAN": 2.9, "r²SCAN": 2.7}, {"member": "Zn on a site of Ga", "HSE06": 8.2, "DD-r²SCAN": 7.9, "r²SCAN": 7.7}, {"member": "Zr on a site of Ga", "HSE06": 8.7, "DD-r²SCAN": 8.6, "r²SCAN": 8.2}], "agreement": {"margin": 0.7, "all methods": {"on_each_member's_sign": {"agree": 9, "disagree": 0, "too_close_to_tell": 1}, "on_each_pair's_order": {"agree": 39, "disagree": 0, "too_close_to_tell": 6}}, "DD-r²SCAN against HSE06": {"on_each_member's_sign": {"agree": 9, "disagree": 0, "too_close_to_tell": 1}, "on_each_pair's_order": {"agree": 41, "disagree": 0, "too_close_to_tell": 4}, "mean_difference": -0.2, "mean_absolute_difference_as_percent_of_the_mean_size": 4.0, "mean_absolute_difference_in_changes_between_members_as_percent_of_their_mean_size": 6.4}, "r²SCAN against HSE06": {"on_each_member's_sign": {"agree": 7, "disagree": 0, "too_close_to_tell": 1}, "on_each_pair's_order": {"agree": 24, "disagree": 0, "too_close_to_tell": 4}, "mean_difference": -0.487, "mean_absolute_difference_as_percent_of_the_mean_size": 8.5, "mean_absolute_difference_in_changes_between_members_as_percent_of_their_mean_size": 6.6}, "HSEsol against HSE06": {"on_each_member's_sign": {"agree": 2, "disagree": 0}, "on_each_pair's_order": {"agree": 1, "disagree": 0}, "mean_difference": -0.6, "mean_absolute_difference_as_percent_of_the_mean_size": 6.2, "mean_absolute_difference_in_changes_between_members_as_percent_of_their_mean_size": 0.0}}}]}